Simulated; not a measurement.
{"reaction": "Ga(CH3)3 + CF3 → Ga(CH2)(CH3)2 + CHF3", "what": "Abstraction in the gas: CF3 takes H from C.", "about": "One reaction of two uncharged molecules in the gas. The first is a precursor for atomic layer or chemical vapour deposition, a fragment of one or the product of its earlier exchanges, and the other a co-reactant, etchant, by-product or radical that it may meet. Such reactions run where doses overlap, and are only analogues of those on a surface. The reaction was listed by rule, so the same pair may react faster in another way, and its molecules may never have been made. Each is taken as a monomer, though some, such as BH3 and many of Al's, dimerise. Formulas show which atoms are joined, and no multiple bonds.", "method": {"program": "PySCF 2.15.1, in Gaussian basis sets with density fitting. Elements beyond Kr have scalar-relativistic core potentials, and lighter ones no relativity.", "search": "The learned potential OrbMol-v2 searched each molecule's shapes, conformers and spins. It sought the path from random guesses with the bonds half made, and by drawing the free molecules together, and followed each saddle down on both sides. Isomers of one complex are taken to interconvert freely.", "structures": "The lowest few forms of each molecule and the lowest path's saddles were relaxed in ωB97X-D3(BJ), in def2-TZVP with def2-SVP on C and H. So were that path's intermediates, and the reactants' complex and the deepest one where the potential binds them by over 34 kJ/mol, in one whole spin. That functional also gave the harmonic vibrations (by finite differences), the dipoles, the Mayer bond orders and the Hirshfeld charges, whose free atoms are spherical, spin-restricted Hartree–Fock ones.", "energies": "Single points on those structures in def2-TZVPD, with no counterpoise correction. ωB97M-V is the main method, and each molecule has the spin that is lowest in it. Open shells are unrestricted, and so is a singlet saddle, pair's complex or molecule with a partly filled d shell, where ωB97X-D3(BJ) finds that lower. Those states were tested for stability only in that functional, from which the others start. The d⁰ molecules of Cr, Ru and Os were tested too, unless a doubt says otherwise, but are taken as open shells only where all four functionals prefer that by 8 kJ/mol or more, since exact exchange favours it. Other singlet molecules are restricted and untested. r²SCAN has no exact exchange, and usually puts barriers too low. Spin–orbit coupling is left out, but for the levels of free O, OH and halogen atoms, which are from separate first-order PBE0 runs in our DFT code.", "CCSD(T)": "On restricted Hartree–Fock orbitals with a frozen core, in def2-TZVPP, plus MP2's change on going to def2-QZVPP. It isn't extrapolated to a complete basis. Transition metals' outer s and p shells, and the d shells of Ga to Br and In to I, are correlated in these valence bases with no counterpoise correction, which overbinds their saddles and complexes (by up to 26 kJ/mol, or 39%, in a few tests in MP2).", "thermal_terms": "Ideal gases at 1 bar, of rigid rotors with unscaled harmonic vibrations, each in one conformer. The entropy of modes under about 100 cm⁻¹ is damped by Grimme's formula. All the methods share these terms.", "rates": "Transition-state theory from the free reactants over each saddle, with Eckart's tunnelling. That is in series with their meeting, as hard spheres 5 Å across, and with the products' parting, by detailed balance with such a meeting (or for a single product, with its falling apart at kT/h). They're forward rates, in the limit of high pressure, with any complex in a steady state. An error of 10 kJ/mol changes one eightfold at 300 °C. The shared entropies' error can be tenfold too, and isn't in the spread."}, "known_errors": ["Against measurements on small molecules, ωB97M-V missed three of our five marks. Its reaction enthalpies are off by 7 kJ/mol on average (8%) in 27 cases with no transition metal, which passed, and by 20 (24%) in 14 with one, which missed. Its 16 rates of abstraction are off threefold on average, which passed. Its 12 other rates are off twentyfold, and their changes between like cases by 106%, which missed. The worst are its only two of transition metals: Ti(NMe2)4 with NH3 is ten million times too slow, for no known reason, and Fe(CO)4 with H2, which changes spin, 20,000 times too fast. Its 20 activation energies are off by 7 kJ/mol (42%), which missed. In that order CCSD(T), which lacks that Ti case, is off by 6%, 16%, elevenfold, eightfold and 21%. Four more cases have no calculated rate. Nearly all the rates are of silanes and germanes, and none is of Mo, W, Ru, Rh or Ir, nor of an exchange between centres, a silylation, an addition to an oxo or a transfer of O.", "In 47 random cases with a rate, most of them small, a separate search from other random starts gave one over ten times higher in 1 (2%), by 300,000 times, and over ten times lower in 2.", "DFT refines only the potential's lowest saddle for a stage, unless that fails. "], "molecules": {"Ga(CH3)3": {"spin": "singlet", "reacting_bonds": ["C–H 1.10 Å, order 0.95"], "charges_e": ["Ga +0.52", "C -0.29"], "dipole_D": 0.0, "symmetry_number": 6}, "CF3": {"spin": "doublet", "dipole_D": 0.29, "symmetry_number": 3}, "Ga(CH2)(CH3)2": {"spin": "doublet", "charges_e": ["Ga +0.49"], "dipole_D": 0.1, "symmetry_number": 2}, "CHF3": {"spin": "singlet", "reacting_bonds": ["C–H 1.10 Å, order 0.99"], "charges_e": ["C +0.21"], "dipole_D": 1.66, "symmetry_number": 3}}, "reaction_enthalpy_at_298_K_kJ_mol": {"ωB97M-V": -30.0, "PW6B95-D3(BJ)": -21.9, "PBE0-D3(BJ)": -21.8, "r²SCAN-D4": -22.8, "CCSD(T)": -33.3, "range": "11.5 kJ/mol, 44% of their mean size", "signs": "agree"}, "of_which_zero_point_kJ_mol": 1.6, "reaction_entropy_at_298_K_J_mol_K": 2.2, "ωB97M-V_reaction_free_energy_at_1_bar_kJ_mol": {"100 °C": -31.1, "200 °C": -31.9, "300 °C": -32.7, "400 °C": -33.6}, "paths": [{"whole_spin": "doublet", "tries": 208, "path": "The lowest found. A lower one may exist.", "stages": [{"saddle_between": "the reactants' complex and the products' complex, by descents on the potential, whose saddle is like this one", "imaginary_mode_cm-1": "1640i", "enthalpy_over_the_free_reactants_at_298_K_kJ_mol": {"ωB97M-V": 28.5, "PW6B95-D3(BJ)": 27.0, "PBE0-D3(BJ)": 20.8, "r²SCAN-D4": 14.9, "range": "13.6 kJ/mol, 60% of their mean size", "signs": "agree"}, "of_which_zero_point_kJ_mol": -10.2, "entropy_at_298_K_J_mol_K": -139.2, "parting": ["C–H 1.29 Å, order 0.62"], "forming": ["C–H 1.42 Å, order 0.41"], "charge_on_the_first_reactants_atoms_e": 0.04, "spin_on_them": 0.49, "structure_Å": "Ga 0.00 0.00 0.00; C 0.22 -1.95 -0.17; H 1.14 -2.32 0.30; H 0.25 -2.23 -1.24; H -0.64 -2.47 0.27; C -1.56 0.97 -0.70; H -2.31 0.30 -1.15; H -2.05 1.55 0.10; H -1.24 1.69 -1.47; C 1.43 1.08 0.83; H 2.11 1.45 -0.19; H 1.15 2.04 1.28; H 2.19 0.56 1.44; F 4.04 1.41 -1.42; C 2.76 1.80 -1.41; F 2.09 1.13 -2.36; F 2.68 3.11 -1.65"}], "lowest_complexes_found": [{"what": "the reactants' complex", "enthalpy_over_the_free_reactants_at_298_K_kJ_mol": {"ωB97M-V": -11.8, "PW6B95-D3(BJ)": -8.4, "PBE0-D3(BJ)": -9.8, "r²SCAN-D4": -16.8, "range": "8.4 kJ/mol, 72% of their mean size", "signs": "agree"}, "entropy_at_298_K_J_mol_K": -144.9, "parting": ["C–H 1.10 Å, order 0.95"], "forming": ["C–H 3.39 Å, order 0.00"], "other_bonds_between_the_two": ["Ga–C 2.65 Å, order 0.12"], "charge_on_the_first_reactants_atoms_e": -0.13, "spin_on_them": 0.13}]}], "rates": {"°C": [100, 200, 300, 400], "log10_rate_constant_cm3_per_molecule_and_s": {"ωB97M-V": [-17.0, -16.4, -15.9, -15.5], "PW6B95-D3(BJ)": [-16.8, -16.2, -15.7, -15.4], "PBE0-D3(BJ)": [-16.0, -15.5, -15.2, -14.9], "r²SCAN-D4": [-15.2, -14.9, -14.7, -14.5], "range": [1.8, 1.5, 1.2, 1.0]}, "ωB97M-V_log10_chance_per_collision": [-7.5, -7.0, -6.5, -6.1], "ωB97M-V_limited_at_300_°C_by": "a saddle", "ωB97M-V_tunnelling_factor_at_the_highest_saddle": [5.9, 3.0, 2.1, 1.7]}, "run_times": ["search over shapes, conformers and spins, with the learned potential OrbMol-v2, 4 runs (4 to 13 atoms): 11 to 23 s each on 4 vCPUs (AMD EPYC, Intel Xeon).", "ωB97X-D3(BJ) relaxations and vibrations, and single points in four functionals, in PySCF, 4 runs (4 to 13 atoms): 54 to 506 s each on 4 vCPUs (AMD EPYC, Intel Xeon).", "search for a reaction's path, with the learned potential OrbMol-v2, 2 runs (17 atoms): 204 to 231 s each on 16 vCPUs (Intel Xeon).", "ωB97X-D3(BJ) saddle search and vibrations, and single points in four functionals, in PySCF (17 atoms): 1,567 s on 8 vCPUs (Intel Xeon).", "ωB97X-D3(BJ) relaxation of a complex, its vibrations, and single points in four functionals, in PySCF (17 atoms): 1,771 s on 8 vCPUs (AMD EPYC).", "CCSD(T) in a triple-zeta basis, and MP2 in that and a quadruple-zeta one, in PySCF (13 atoms): 567 s on 8 vCPUs (Intel Xeon).", "CCSD(T) in a triple-zeta basis, and MP2 in that and a quadruple-zeta one, in PySCF, 2 runs (4 to 5 atoms): 69 to 154 s each on 4 vCPUs (AMD EPYC).", "CCSD(T) in a triple-zeta basis, and MP2 in that and a quadruple-zeta one, in PySCF (12 atoms): 1,680 s on 16 vCPUs (AMD EPYC)."]}